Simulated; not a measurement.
{"material": "P-6m2 WN(0001) on Pnma BaBr₂(001)", "family": "metals on semiconductors and insulators", "design": {"substrate": "BaBr2", "film": "WN", "fit": 1}, "method": "One abrupt interface between two stoichiometric slabs in vacuum, at 0 K, with the film strained to the substrate. Indices are on the axes of each space group's standard setting. Each crystal was relaxed beforehand in r²SCAN+rVV10 in VASP. The learned potential PET-MAD ranked its faces and endings, and with D3 chose the arrangement, and but for magnetic metals and some other magnets set the film's thinning and inner displacements and each slab's far face, which DFT holds as they are. r²SCAN+rVV10 in our DFT code (PAW, 480 eV, dipole correction) relaxed up to 6 Å on each side of the interface, and the same atoms of each slab alone, for up to three pairs of endings. The values are those of the pair with the highest work of separation less the cost of its two cuts, which is the potential's less what the bare slabs gain in DFT. Band edges are those of the unstrained bulk crystals in HSE06, plus any spin–orbit shift from r²SCAN in VASP, lined up by the atoms' potentials in each slab's middle, and followed to the interface along any field there.", "check_against_measurements": {"summary": "The barriers were compared with published measurements on 249 pairs, whatever face was measured and with a pair's two barriers related by its measured gap, and were 0.45 eV off for electrons and 0.53 for holes (root mean square), with the largest misses on wide gaps. Their differences between two substrates under one metal beat predicting none, though for electrons only narrowly without the gaps of over 5 eV, but those between two metals on one substrate didn't: they were 0.44 eV off against 0.38, though 70% of those measured at 0.2 eV or more had the right sign. The works were compared with those of 62 pairs, mostly from liquid drops on ceramics or glass and then raised by 28% (the median by which the solid metals' calculated surface energies exceed their liquids' measured surface tensions), and were 0.76 J/m² too high on average, most of all on nitrides, SiC and diamond, and their differences were worse than predicting none (1.04 against 0.54 J/m²). The dipole is unchecked. Where two metals' barriers were calculated to differ by 0.65 eV or more, the measured difference was typically a third of that, so a ranking of metals is the calculation's, and may not hold in real contacts. The 25 electron barriers that were calculated at 0.6 eV or less, with 1.5 eV or more for holes, were 0.5 eV too low on average. About a fifth of the library was added after this comparison: most of its magnets, ordered alloys and semimetals, every crystal of over 24 atoms, and those with Pr, Nd or a noble gas. Eleven electron barriers with those metals, seven of them Cr's, were then 0.77 eV off, or 0.43 without Cr on BN, which was 2.2 eV too low. Three more were stopped unfinished.", "properties": {"electron barrier": {"bar": "missed, with an error in a change of substrate of 0.63 eV, against a bar of 0.40 and 1.31 for predicting no change", "least_change_taken_as_resolved": "0.65 eV"}, "hole barrier": {"bar": "missed, with an error in a change of substrate of 0.80 eV, against a bar of 0.40 and 1.71 for predicting no change", "least_change_taken_as_resolved": "0.8 eV"}}, "failed": {"a barrier's change between two metals on one substrate": "an error of 0.44 eV, against a bar of 0.40 and 0.38 for predicting no change", "work of separation": "an error in a change of 1.04 J/m², against a bar of 0.45 and 0.54 for predicting no change"}}, "known_limit": "Against measurements of liquid metals on crystals with a gap, this method's works of separation did worse than predicting no change. They are those of ideal, clean faces, and can be many times the measured ones, above all on diamond, SiC and nitrides.", "warnings": ["Nothing tests how far the two crystals would react in time, or whether this interface could be grown. Other faces, endings or oxygen contents can give very different values."], "substrate": {"formula": "BaBr2", "space_group": "Pnma", "lattice_lengths_A": [8.241, 4.939, 9.924], "face": "(001)", "cells_in_the_ending": 1, "outer_planes_before_relaxing": "Br, Ba at 0.5 Å, Br at 1.0 Å, Br at 2.4 Å", "on_the_relaxed_bare_face": "each element's outermost atom lies at a depth of 0.0 Å for Br and 0.8 Å for Ba", "hse06_gap_eV": 5.19, "r2scan_rvv10_gap_without_spin_orbit_coupling_eV": 4.68, "spin_orbit_coupling_included": true, "bare_ionisation_energy_eV": 6.63, "bare_electron_affinity_eV": 1.44}, "film": {"formula": "WN", "space_group": "P-6m2", "lattice_lengths_A": [2.845, 2.845, 2.888], "face": "(0001)", "cells_in_the_ending": 1, "outer_planes_before_relaxing": "W, N at 1.4 Å, W at 2.9 Å", "on_the_relaxed_bare_face": "each element's outermost atom lies at a depth of 0.0 Å for W and 1.5 Å for N", "note": "The lattice lengths are the unstrained crystal's, and the bare levels the strained film's.", "bare_work_function_eV": 5.32}, "fit": "6 cells of WN(0001) on 1 of BaBr₂(001), with [10-10] along [010], in 40.7 Å² and 72 atoms; the film is strained by +0.2% and −3.4% in the plane and +1.3% along its normal", "values": {"electron_barrier_eV": 1.53, "hole_barrier_eV": 3.66, "work_of_separation_J_per_m2": 0.78, "shortest_distance_across_A": 2.69, "interface_dipole_eV": 2.35}, "standard_errors": {}, "definitions": {"electron_barrier_eV": "The substrate's conduction edge less the Fermi level.", "hole_barrier_eV": "The Fermi level less the substrate's valence edge.", "work_of_separation_J_per_m2": "The energy to part the interface into two relaxed slabs, with the film still strained.", "shortest_distance_across_A": "The shortest distance between an atom of the substrate and one of the film.", "interface_dipole_eV": "How far joining raises the film's levels against the substrate's, from where a common vacuum level puts them."}, "search": ["the learned potential PET-MAD, with D3's dispersion, relaxed 32 placings of 2 pairs of endings, and has a work of separation of 0.80 J/m² for this one", "BaBr₂ ends, before relaxing and in one cell of its face, in Br, Ba at 0.5 Å, Br at 1.0 Å, Br at 2.4 Å", "WN ends, before relaxing and in one cell of its face, in W, N at 1.4 Å, W at 2.9 Å"], "other_endings": ["in the same DFT with WN ending in N, W at 1.4 Å, N at 2.9 Å, which ranks 0.16 J/m² behind: electron barrier 3.43 eV, hole barrier 1.76 eV, dipole +2.38 eV and work of separation 0.63 J/m², with a bare work function of 7.25 eV for WN and N–Br nearest across (its joined cell's furthest atom, of Br, moved 0.41 Å)"], "bonding": "shortest distance across 2.69 Å (W–Br, the film's atom first); contacts within 1.17 times their covalent radii and 0.7 Å of both atoms' shortest: W–Br 7.4 per nm² at 2.69–2.74 Å, W–Ba 2.5 per nm² at 3.33 Å", "structure": {"cell_A": [[4.939, 0.0, 0.0], [0.0, 8.241, 0.0], [0.0, 0.0, 44.8]], "symbols": "Br Ba Br Br Ba Br Br Ba Br Br Ba Br Br Ba Br Br Ba Br Br Ba Br Br Ba Br N W N W N W N W N W N W N W N W N W N W N W N W N W N W N W N W N W N W N W N W N W N W N W N W", "substrate_atoms": 24, "positions_from_the_learned_potential_A": [[3.7, 8.11, 6.92], [1.23, 6.22, 7.68], [1.23, 2.95, 7.69], [3.7, 5.21, 9.38], [3.69, 2.0, 9.66], [1.23, 8.0, 10.36], [1.23, 3.89, 11.91], [3.7, 6.17, 12.42], [3.7, 1.19, 12.91], [1.23, 7.06, 14.29], [1.23, 2.07, 14.78], [3.7, 4.35, 15.29], [3.7, 0.23, 16.87], [1.23, 6.19, 17.38], [1.23, 2.94, 17.87], [3.7, 5.31, 19.25], [3.7, 2.05, 19.74], [1.23, 8.01, 20.25], [1.22, 3.87, 21.95], [3.67, 6.24, 22.26], [3.71, 1.2, 22.9], [1.21, 6.85, 24.23], [1.25, 1.79, 24.81], [4.04, 4.44, 25.85], [4.93, 5.76, 37.88], [3.32, 5.76, 36.73], [0.04, 5.76, 35.2], [3.35, 5.76, 33.81], [0.04, 5.75, 32.36], [3.34, 5.75, 30.92], [0.02, 5.75, 29.5], [3.36, 5.78, 28.04], [4.93, 0.26, 37.88], [3.32, 0.26, 36.73], [0.04, 0.26, 35.2], [3.35, 0.26, 33.81], [0.05, 0.26, 32.36], [3.35, 0.26, 30.91], [0.05, 0.25, 29.55], [3.4, 0.27, 28.08], [2.46, 7.13, 37.88], [0.85, 7.13, 36.73], [2.51, 7.13, 35.2], [0.88, 7.13, 33.81], [2.51, 7.13, 32.36], [0.88, 7.12, 30.9], [2.53, 7.1, 29.52], [0.91, 7.16, 28.08], [4.93, 3.01, 37.88], [3.32, 3.01, 36.73], [0.04, 3.01, 35.2], [3.35, 3.01, 33.81], [0.05, 3.01, 32.36], [3.34, 3.02, 30.91], [0.02, 3.03, 29.51], [3.35, 3.0, 28.01], [2.46, 1.64, 37.88], [0.85, 1.64, 36.73], [2.51, 1.64, 35.2], [0.88, 1.64, 33.81], [2.51, 1.64, 32.36], [0.88, 1.64, 30.89], [2.54, 1.66, 29.53], [0.91, 1.62, 28.09], [2.46, 4.38, 37.88], [0.85, 4.38, 36.73], [2.51, 4.38, 35.2], [0.88, 4.38, 33.81], [2.51, 4.38, 32.36], [0.87, 4.38, 30.91], [2.48, 4.39, 29.46], [0.86, 4.37, 28.05]], "relaxed_positions_A": [[3.7, 8.11, 6.92], [1.23, 6.22, 7.68], [1.23, 2.95, 7.69], [3.7, 5.21, 9.38], [3.69, 2.0, 9.66], [1.23, 8.0, 10.36], [1.23, 3.89, 11.91], [3.7, 6.17, 12.42], [3.7, 1.19, 12.91], [1.23, 7.06, 14.29], [1.23, 2.07, 14.78], [3.7, 4.35, 15.29], [3.7, 0.23, 16.87], [1.23, 6.19, 17.38], [1.23, 2.94, 17.87], [3.7, 5.31, 19.25], [3.7, 2.05, 19.74], [1.23, 8.01, 20.25], [1.29, 3.86, 21.89], [3.77, 6.22, 22.34], [3.77, 1.18, 22.86], [1.31, 6.85, 24.28], [1.32, 1.82, 24.77], [4.13, 4.39, 25.8], [4.91, 5.75, 37.86], [3.29, 5.75, 36.71], [0.01, 5.75, 35.18], [3.32, 5.75, 33.79], [0.01, 5.75, 32.37], [3.29, 5.74, 30.87], [-0.01, 5.74, 29.45], [3.33, 5.78, 27.97], [4.91, 0.26, 37.86], [3.29, 0.26, 36.71], [0.01, 0.26, 35.18], [3.32, 0.26, 33.79], [0.0, 0.26, 32.35], [3.31, 0.24, 30.88], [0.02, 0.23, 29.49], [3.4, 0.27, 28.0], [2.44, 7.13, 37.86], [0.82, 7.12, 36.71], [2.48, 7.12, 35.18], [0.85, 7.12, 33.79], [2.48, 7.12, 32.37], [0.86, 7.11, 30.88], [2.49, 7.11, 29.44], [0.88, 7.16, 27.99], [4.91, 3.0, 37.86], [3.29, 3.0, 36.71], [0.01, 3.0, 35.18], [3.32, 3.0, 33.79], [0.01, 3.0, 32.36], [3.31, 3.03, 30.88], [-0.02, 3.04, 29.48], [3.34, 2.98, 27.95], [2.44, 1.63, 37.86], [0.82, 1.63, 36.71], [2.48, 1.63, 35.18], [0.85, 1.63, 33.79], [2.47, 1.63, 32.36], [0.86, 1.64, 30.87], [2.53, 1.64, 29.48], [0.91, 1.61, 28.07], [2.44, 4.38, 37.86], [0.82, 4.38, 36.71], [2.48, 4.38, 35.18], [0.85, 4.38, 33.79], [2.48, 4.38, 32.37], [0.86, 4.38, 30.88], [2.46, 4.37, 29.41], [0.86, 4.37, 27.98]], "largest_force_eV_per_A": 0.078}, "run_times": ["structure search with the learned potential PET-MAD and D3 (72 atoms): 185 s on 16 vCPUs (AMD EPYC).", "r²SCAN+rVV10 potentials and edges of a bulk crystal in our DFT code (12 atoms): 6 s on 16 vCPUs (AMD EPYC).", "HSE06 band edges of a bulk crystal in our DFT code (12 atoms): 11 s on 16 vCPUs (Intel Xeon).", "r²SCAN+rVV10 relaxation of a slab in our DFT code, 5 runs (24 to 72 atoms): 22 to 593 s each on 16 vCPUs (Intel Xeon).", "r²SCAN+rVV10 single point of a slab in our DFT code, 5 runs (24 to 72 atoms): 50 to 169 s each on 16 vCPUs (Intel Xeon)."]}